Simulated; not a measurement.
{"property": "ideal shear strength", "host": "Co", "host_structure": "hcp", "load": "shear on (1 1 -2 0) along [0 0 0 1]", "series": ["Ideal strengths of hcp Co", "The ideal strength of hcp crystals in shear on (1 1 -2 0) along [0 0 0 1]"], "definition": "The crystal's (1 1 -2 0) planes, whose normal is z, are sheared evenly towards [0 0 0 1], which is x, with its atoms and the other five stresses relaxed. The ideal strength is the first peak of the true stress against the engineering strain, along a path that keeps the cell's periodicity and the symmetry that the load leaves. It is an upper bound for a crystal with no defects, and real ones usually fail far below it.", "method": "PBEsol, r²SCAN and RPBE each relaxed the crystal and followed its own path, in VASP 6.6.1 (a patched build), in a cell of 2 atoms with 17,496 k-points and Methfessel–Paxton smearing of 0.16 eV. All values are from plane waves to 600 eV and the PAW dataset Co_sv_GW. Stresses were corrected for the basis's Pulay stress. An optimiser of ours relaxed whatever the load's symmetry leaves free, until what was left should change the stress by about 1% or 0.02 GPa, though a point, even the peak, can be some 6% high where the crystal is about to give way. The highest point was then nudged, within that symmetry, and relaxed again more tightly. A fall of under 2% or 0.12 GPa isn't counted as a peak. The peak is the highest calculated point, so its strain can be off by half a step, and its stress can be about 2% low. The runs had collinear spin, from a ferromagnetic start. PBEsol's path was tested near its highest stress, and further back if it was unstable there. The test took the phonons by finite displacements (Phonopy), at the 8 wavevectors of a supercell of 16 atoms with 512 k-points, and long waves in every direction from the elastic constants under that stress. It misses instabilities at other wavevectors, and any that has healed by that strain. Wavevectors are in the conventional cell's reciprocal vectors. There is no spin–orbit coupling, zero-point motion or temperature.", "known_errors": "On the cases calculated so far, the main method missed its check against published measurements, most of them taken from abstracts or at second hand: a crystal's lowest limit in shear differed from the stress at an indenter's first pop-in by 38% (1.9 GPa) at the median of 22 crystals, and was the higher in 12, and the order was right in 83% of the pairs whose measurements differ by over 30%. In a sample of cases, a finer k-mesh with less smearing moved most peaks by under 1%, but several metals' by up to 7%. Where a curve pauses, the mesh can also decide whether that pause counts as the first peak, and so change the value severalfold. Single points in a second code, our DFT code, on the same structures gave most peak stresses within 2%, and all over 1 GPa within 6%. A metal's first slope is less certain than its peak. r²SCAN overstates ferromagnetic metals' moments, so PBEsol is the main method here.", "doubts": ["r²SCAN wrongly puts hcp Co 33 meV an atom above fcc, and in it the basal planes gain about 4 meV an atom by pairing up, even with no load. Where the load's symmetry allows, its path falls into that form, so an early peak of its own is probably the functional's fault."], "peak_stress_GPa": {"PBEsol": 11.7, "r2SCAN": 6.8, "RPBE": 8.98}, "agreement": "The methods span 4.9 GPa, or 53% of their mean size.", "strain_at_the_peak_percent": {"PBEsol": 15.5, "r2SCAN": 10.5, "RPBE": 15.0}, "how_the_path_ends": {"PBEsol, r2SCAN and RPBE": "The stress passes through a smooth peak."}, "earlier_instability": "In PBEsol the path becomes unstable at very roughly 10.9% strain and 10.2 GPa, which is 87% of its highest stress, by a long elastic wave that runs along about (-0.8, 0, 0.6) in x, y and z and moves the atoms along (0, -1, 0). The tests place it only between 10.0 and 10.9 GPa. Beyond that the crystal would leave this path. It may fail there, or turn into a less symmetric form that carries more, which wasn't followed.", "peak_stress_over_modulus_under_this_load_PBEsol": 0.104, "unstrained_crystal": {"space_group": "P6_3/mmc (194)", "conventional_cell_to_which_the_indices_refer": {"PBEsol": {"a_ang": 2.457, "c_ang": 3.969, "gamma": 120.0}, "r2SCAN": {"a_ang": 2.469, "c_ang": 4.014, "gamma": 120.0}, "RPBE": {"a_ang": 2.516, "c_ang": 4.071, "gamma": 120.0}}, "modulus_under_this_load_from_the_elastic_constants_PBEsol_GPa": 113, "the_same_from_a_parabola_through_the_path's_first_three_points_PBEsol_GPa": 114, "structure_PBEsol": {"cell_ang": [[0.0, 2.128, 1.229], [0.0, -2.128, 1.229], [3.97, 0.0, 0.0]], "atoms_ang": ["Co 0.992 -0.709 1.229", "Co 2.977 0.709 1.229"]}}, "path_PBEsol": {"columns": ["strain_percent", "stress_GPa", "energy_meV_per_atom", "volume_change_percent", "strain_along_z_percent", "the_Co–Co_bond_that_stretches_most_ang", "moment_muB_per_cell"], "rows": ["0.0 | 0.0 | 0.0 | 0.0 | 0.0 | 2.44 | 3.14", "1.4 | 1.58 | 0.7 | 0.0 | 0.0 | 2.454 | 3.14", "3.5 | 3.9 | 4.4 | 0.0 | -0.1 | 2.477 | 3.14", "7.0 | 7.37 | 17.3 | 0.2 | -0.2 | 2.52 | 3.15", "10.5 | 10.0 | 37.1 | 0.5 | -0.6 | 2.569 | 3.16", "12.2 | 10.9 | 48.9 | 0.7 | -0.9 | 2.597 | 3.17", "14.0 | 11.5 | 61.5 | 0.9 | -1.2 | 2.625 | 3.18", "15.5 | 11.7 | 72.7 | 1.1 | -1.5 | 2.651 | 3.19", "17.5 | 11.4 | 87.6 | 1.3 | -2.0 | 2.687 | 3.2", "21.0 | 8.29 | 109.8 | 1.7 | -3.5 | 2.761 | 3.23"]}, "tests_of_stability_PBEsol": {"columns": ["strain_percent", "lowest_phonon", "stiffness_of_the_softest_long_wave_GPa"], "rows": ["10.5 | 1.90 THz at q = (0, 0, 0.5) | 18.7", "12.2 | 1.34 THz at q = (0, 0, 0.5) | -67.7", "14.0 | 0.49i THz at q = (0, 0, 0.5) | -365.7"]}, "path_r2SCAN_strain_percent_and_stress_GPa": "0.0 0.0; 1.4 1.3; 3.5 3.04; 7.0 5.29; 8.8 6.22; 10.5 6.8; 11.4 6.8; 12.2 6.51; 14.0 5.63", "path_RPBE_strain_percent_and_stress_GPa": "0.0 0.0; 1.4 1.27; 3.5 3.11; 7.0 5.83; 10.5 7.78; 12.2 8.48; 14.0 8.91; 15.0 8.98; 15.8 8.93; 16.6 8.73; 17.5 8.39", "at_the_highest_stress_PBEsol": {"space_group": "C2/c (15)", "stresses_xx_yy_zz_yz_xz_xy_GPa_tension_positive": [-0.01, -0.01, -0.01, 0.0, 11.7, 0.0], "bonds_in_the_cell_with_their_lengths_unstrained_and_here_ang": ["2 Co–Co: 2.44 to 2.65", "4 Co–Co: 2.46 to 2.48", "2 Co–Co: 2.46 to 2.45", "2 Co–Co: 2.44 to 2.41", "2 Co–Co: 2.44 to 2.34"], "structure": {"cell_ang": [[0.19, 2.152, 1.211], [0.19, -2.152, 1.211], [4.029, 0.0, 0.0]], "atoms_ang": ["Co 1.198 -0.658 1.211", "Co 3.212 0.658 1.211"]}}, "run_times": ["PBEsol relaxation of the crystal, in VASP (2 atoms): 621 s on 16 vCPUs (AMD EPYC).", "PBEsol relaxations along the path, in VASP, 9 runs (2 atoms): 1,237 to 4,704 s each on 16 vCPUs (AMD EPYC).", "PBEsol phonons and stiffness of the unstrained crystal, in VASP (36 atoms): 15,939 s on 32 vCPUs (Intel Xeon).", "PBEsol phonons and stiffness of the strained crystal, in VASP, 3 runs (16 atoms): 12,390 to 16,490 s each on 32 vCPUs (AMD EPYC, Intel Xeon).", "r²SCAN relaxation of the crystal, in VASP (2 atoms): 538 s on 16 vCPUs (AMD EPYC).", "r²SCAN relaxations along the path, in VASP, 9 runs (2 atoms): 3,010 to 8,230 s each on 16 vCPUs (AMD EPYC, Intel Xeon).", "RPBE relaxation of the crystal, in VASP (2 atoms): 219 s on 16 vCPUs (AMD EPYC).", "RPBE relaxations along the path, in VASP, 10 runs (2 atoms): 1,285 to 4,634 s each on 16 vCPUs (AMD EPYC, Intel Xeon)."]}